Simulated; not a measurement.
{"series": "Paramagnetic pairs with a vacancy of Si in silicon, at the charge 0", "what_changes": "its partner (a small v is a vacancy)", "about": "These values are gathered from the members' own records, and the series may have further members that aren't given here. A pair of members is compared in the methods that have both. The methods disagree on it if two put it in opposite orders, each by more than any stated margin, and it's otherwise too close to tell if one is within that margin. Signs are counted likewise. A percentage is null where the mean size is within the margin. Agreement between methods doesn't show that they're right.", "quantities": [{"quantity": "the principal hyperfine coupling of ²⁹Si, for the shell and along the axis where it's largest in HSE06, in MHz", "methods_and_checks": ["These are calculated by DFT in VASP, in HSE06, a dielectric-dependent PBE0, r²SCAN and PBEsol, all at HSE06's static structure, with no spin–orbit coupling. Even in the hybrids, a small isotropic part can be off by tens of per cent or more for that reason, as each record's tests on radicals show. Each cell has one k-point. For the same spin density a coupling goes as 1/S. Against measured couplings, HSE06's median error in size was 7% for nuclei other than transition-metal guests' own, which passed our check, and 39% for those, which missed it: d³ and d⁵ ions were too small, and the d⁷ and d⁸ ions of Co, Ni and Cu too large."], "members": [{"member": "Al_Si, S = 1/2", "note": "its one k-point may be rough. In PBEsol this coupling differs between the one k-point and a mesh by 21% of the larger."}, {"member": "As_Si, S = 1/2", "HSE06": -428.0, "DD-PBE0": -380.0, "r²SCAN": -453.0, "PBEsol": -326.0}, {"member": "B_Si, S = 1/2", "note": "In PBEsol this coupling differs between the one k-point and a mesh by 11% of the larger.", "HSE06": -401.0, "DD-PBE0": -351.0, "r²SCAN": -424.0, "PBEsol": -284.0}, {"member": "Bi_Si, S = 1/2", "note": "another state is close; has opposed spins. In PBEsol this coupling differs between the one k-point and a mesh by 18% of the larger.", "HSE06": -383.0, "DD-PBE0": -320.0, "r²SCAN": -391.0, "PBEsol": -243.0}, {"member": "F_i, S = 1/2", "note": "In PBEsol this coupling differs between the one k-point and a mesh by 13% of the larger.", "HSE06": -406.0, "DD-PBE0": -356.0, "r²SCAN": -437.0, "PBEsol": -287.0}, {"member": "Ga_Si, S = 1/2", "HSE06": -417.0, "DD-PBE0": -368.0, "r²SCAN": -438.0, "PBEsol": -314.0}, {"member": "H_i, S = 1/2", "HSE06": -412.0, "DD-PBE0": -366.0, "r²SCAN": -440.0, "PBEsol": -316.0}, {"member": "In_Si, S = 1/2", "note": "its one k-point may be rough. In PBEsol this coupling differs between the one k-point and a mesh by 22% of the larger.", "HSE06": -234.0, "DD-PBE0": -205.0, "r²SCAN": -229.0, "PBEsol": -177.0}, {"member": "N_Si, S = 1/2", "HSE06": -407.0, "DD-PBE0": -360.0, "r²SCAN": -431.0, "PBEsol": -307.0}, {"member": "Sb_Si, S = 1/2", "note": "another state is close", "HSE06": -423.0, "DD-PBE0": -374.0, "r²SCAN": -445.0, "PBEsol": -323.0}, {"member": "Se_Si, S = 1", "note": "another state is close", "HSE06": -273.0, "DD-PBE0": -249.0, "r²SCAN": -278.0, "PBEsol": -226.0}, {"member": "Sn_Si, S = 1", "note": "another state is close", "HSE06": -95.9, "DD-PBE0": -83.5, "r²SCAN": -96.2, "PBEsol": -74.3}, {"member": "Te_Si, S = 1", "note": "another state is close", "HSE06": -240.0, "DD-PBE0": -216.0, "r²SCAN": -242.0, "PBEsol": -197.0}]}]}